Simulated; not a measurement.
{"material": "amorphous Si₈₈Mg₁₂ oxynitride with 32% N", "family": "silicate, aluminate and oxynitride glasses", "design": {"Al": 0, "Mg": 12, "Sr": 0, "La": 0, "Y": 0, "Sc": 0, "Ta": 0, "Ti": 0, "nitrogen": 32}, "nominal_atomic_percent": {"Si": 33.58, "Mg": 4.58, "O": 42.05, "N": 19.79}, "method": "One small cell of this glass, which a learned potential quenched from the melt. r²SCAN in the DFT code relaxed the atoms without spin, in a cell whose volume the potential had set, and HSE06 was run on the result. A gap lies between a cell's highest filled and lowest empty levels at Γ, so tail and defect states count. The formation energy is from the elements' crystals and O₂ and N₂ molecules, with no correction. The quench is many orders of magnitude faster than any real melt's, and the glass has no hydrogen or pores, so a deposited film may be denser or lighter. This composition may crystallise, unmix or lose nitrogen when it is really melted.", "check_against_measurements": "None of these values has been checked against measurements.", "atoms_in_the_cell": {"Mg": 4, "N": 16, "O": 34, "Si": 27}, "shows_crystalline_order": false, "formation_energy_ev_per_atom": -2.223, "r2scan_gap_ev": 3.516, "hse06_gap_ev": 4.42, "relaxation": {"converged": true, "steps": 6, "energy_change_ev": -0.105, "largest_force_left_ev_per_angstrom": 0.018}, "structure_from_the_learned_potential": {"cubic_cell_side_angstrom": 10.12, "positions_angstrom": {"Mg": [[1.56, 6.143, 0.62], [6.248, 7.464, 3.412], [7.298, 1.775, 5.407], [5.773, 9.179, 7.216]], "N": [[9.786, 6.178, 1.396], [9.47, 5.85, 4.546], [5.265, 5.071, 1.528], [7.617, 0.139, 6.807], [2.941, 6.392, 2.215], [0.615, 1.407, 0.053], [5.292, 1.945, 5.203], [1.756, 1.435, 2.707], [0.603, 3.718, 3.479], [3.17, 2.932, 6.604], [3.106, 0.183, 5.225], [3.599, 3.632, 3.343], [5.953, 7.746, 1.341], [2.474, 4.017, 1.094], [9.966, 9.314, 8.496], [1.982, 7.144, 8.924]], "O": [[3.991, 8.216, 7.172], [9.899, 9.748, 2.182], [7.176, 9.052, 9.127], [7.586, 6.046, 6.355], [8.314, 1.366, 9.135], [1.697, 3.655, 8.668], [3.533, 5.704, 7.101], [8.327, 7.858, 3.013], [8.093, 3.661, 5.231], [6.309, 5.361, 4.084], [8.97, 8.253, 5.573], [0.96, 1.499, 7.482], [9.126, 2.009, 1.721], [0.434, 3.786, 6.231], [9.909, 6.7, 7.339], [5.01, 9.891, 9.984], [4.512, 0.723, 7.584], [0.845, 7.636, 3.396], [9.012, 3.861, 9.974], [3.543, 1.899, 9.892], [5.696, 4.298, 6.538], [4.791, 6.699, 9.243], [4.249, 4.023, 8.865], [2.815, 9.089, 2.68], [4.342, 1.052, 2.887], [1.512, 8.508, 6.593], [7.903, 4.631, 2.142], [3.188, 7.604, 4.711], [8.037, 0.123, 4.101], [7.284, 5.824, 10.045], [6.199, 2.928, 2.958], [2.461, 9.955, 8.94], [6.321, 8.499, 5.187], [7.292, 9.953, 1.54]], "Si": [[9.674, 6.741, 3.005], [6.9, 4.816, 5.572], [4.818, 2.408, 3.654], [3.507, 6.91, 8.223], [2.941, 8.685, 5.902], [4.199, 4.232, 7.229], [0.394, 1.069, 1.741], [8.571, 5.188, 0.757], [1.52, 3.005, 7.162], [7.738, 9.261, 5.44], [1.977, 3.173, 2.78], [2.458, 7.593, 3.223], [9.047, 6.696, 5.974], [9.851, 4.18, 4.768], [3.641, 4.894, 2.099], [8.383, 9.489, 2.646], [2.962, 3.397, 9.7], [8.341, 10.005, 8.364], [3.896, 0.541, 9.142], [6.329, 9.124, 0.485], [0.782, 7.871, 7.931], [5.787, 6.353, 0.421], [3.99, 1.455, 6.118], [2.954, 0.384, 3.408], [9.203, 2.264, 0.081], [6.412, 4.473, 2.63], [0.969, 0.488, 8.784]]}}, "structure_relaxed_by_dft": {"cubic_cell_side_angstrom": 10.12, "positions_angstrom": {"Mg": [[1.557, 6.143, 0.638], [6.226, 7.473, 3.402], [7.289, 1.808, 5.397], [5.774, 9.187, 7.163]], "N": [[9.777, 6.154, 1.405], [9.459, 5.861, 4.566], [5.278, 5.069, 1.536], [7.623, 0.148, 6.784], [2.946, 6.385, 2.239], [0.618, 1.411, 0.033], [5.29, 1.924, 5.222], [1.766, 1.431, 2.694], [0.635, 3.74, 3.493], [3.162, 2.929, 6.611], [3.112, 0.178, 5.236], [3.604, 3.612, 3.334], [5.953, 7.74, 1.316], [2.48, 4.047, 1.093], [9.962, 9.319, 8.497], [1.977, 7.132, 8.919]], "O": [[3.984, 8.222, 7.173], [9.919, 9.727, 2.124], [7.158, 9.062, 9.097], [7.56, 6.08, 6.377], [8.308, 1.362, 9.143], [1.681, 3.679, 8.664], [3.518, 5.705, 7.083], [8.327, 7.87, 3.011], [8.088, 3.672, 5.262], [6.332, 5.365, 4.086], [8.977, 8.256, 5.591], [0.971, 1.493, 7.462], [9.14, 1.992, 1.715], [0.443, 3.805, 6.242], [9.876, 6.699, 7.379], [4.997, 9.909, 10.013], [4.527, 0.722, 7.591], [0.846, 7.619, 3.394], [9.027, 3.851, 9.975], [3.506, 1.911, 9.883], [5.689, 4.313, 6.535], [4.776, 6.676, 9.243], [4.239, 4.037, 8.858], [2.807, 9.074, 2.688], [4.347, 1.032, 2.917], [1.486, 8.482, 6.585], [7.902, 4.599, 2.14], [3.162, 7.601, 4.734], [8.071, 0.128, 4.083], [7.284, 5.808, 10.034], [6.212, 2.906, 3.001], [2.468, 9.942, 8.925], [6.337, 8.531, 5.165], [7.303, 9.947, 1.526]], "Si": [[9.669, 6.736, 3.007], [6.905, 4.833, 5.589], [4.818, 2.399, 3.67], [3.498, 6.908, 8.217], [2.921, 8.689, 5.913], [4.192, 4.239, 7.222], [0.412, 1.061, 1.724], [8.562, 5.172, 0.758], [1.513, 3.012, 7.177], [7.762, 9.27, 5.416], [1.98, 3.172, 2.768], [2.457, 7.577, 3.244], [9.034, 6.703, 5.996], [9.889, 4.205, 4.771], [3.657, 4.897, 2.109], [8.409, 9.49, 2.623], [2.946, 3.418, 9.696], [8.337, 10.015, 8.349], [3.893, 0.558, 9.145], [6.333, 9.126, 0.472], [0.776, 7.865, 7.939], [5.79, 6.336, 0.412], [3.981, 1.457, 6.138], [2.954, 0.371, 3.41], [9.207, 2.256, 0.081], [6.416, 4.452, 2.636], [0.981, 0.486, 8.77]]}}, "run_times": ["a learned potential's quench at 7 K/ps in LAMMPS, 4 melts to a run, 4 runs (396 to 403 atoms): 4,049 to 4,308 s each on 4 vCPUs (AMD EPYC).", "a learned potential's quench of 6 small cells in LAMMPS (81 atoms): 258 s on 4 vCPUs (AMD EPYC).", "r²SCAN relaxation, 6 runs (79 to 81 atoms): 18 to 36 s each on 16 vCPUs (AMD EPYC, Intel Xeon).", "r²SCAN single point, 6 runs (79 to 81 atoms): 5 to 14 s each on 16 vCPUs (AMD EPYC, Intel Xeon).", "HSE06 single point, 6 runs (79 to 81 atoms): 13 to 30 s each on 16 vCPUs (AMD EPYC, Intel Xeon)."]}